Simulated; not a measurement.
{"reaction": "NiCl2 + H2O2 → Ni(OOH)Cl + HCl", "what": "Protolysis in the gas: the OOH of H2O2 takes the place of Cl on Ni, and that leaves with its H.", "about": "One reaction of two uncharged molecules in the gas. The first is a precursor for atomic layer or chemical vapour deposition, a fragment of one or the product of its earlier exchanges, and the other a co-reactant, etchant, by-product or radical that it may meet. Such reactions run where doses overlap, and are only analogues of those on a surface. The reaction was listed by rule, so the same pair may react faster in another way, and its molecules may never have been made. Each is taken as a monomer, though some, such as BH3 and many of Al's, dimerise. Formulas show which atoms are joined, and no multiple bonds.", "method": {"program": "PySCF 2.15.1, in Gaussian basis sets with density fitting. Elements beyond Kr have scalar-relativistic core potentials, and lighter ones no relativity.", "search": "The learned potential OrbMol-v2 searched each molecule's shapes, conformers and spins. It sought the path from random guesses with the bonds half made, and by drawing the free molecules together, and followed each saddle down on both sides. Isomers of one complex are taken to interconvert freely.", "structures": "The lowest few forms of each molecule and the lowest path's saddles were relaxed in ωB97X-D3(BJ), in def2-TZVP with def2-SVP on C and H. So were that path's intermediates, and the reactants' complex and the deepest one where the potential binds them by over 34 kJ/mol, in one whole spin. That functional also gave the harmonic vibrations (by finite differences), the dipoles, the Mayer bond orders and the Hirshfeld charges, whose free atoms are spherical, spin-restricted Hartree–Fock ones.", "energies": "Single points on those structures in def2-TZVPD, with no counterpoise correction. ωB97M-V is the main method, and each molecule has the spin that is lowest in it. Open shells are unrestricted, and so is a singlet saddle, pair's complex or molecule with a partly filled d shell, where ωB97X-D3(BJ) finds that lower. Those states were tested for stability only in that functional, from which the others start. The d⁰ molecules of Cr, Ru and Os were tested too, unless a doubt says otherwise, but are taken as open shells only where all four functionals prefer that by 8 kJ/mol or more, since exact exchange favours it. Other singlet molecules are restricted and untested. r²SCAN has no exact exchange, and usually puts barriers too low. Spin–orbit coupling is left out, but for the levels of free O, OH and halogen atoms, which are from separate first-order PBE0 runs in our DFT code.", "CCSD(T)": "On restricted Hartree–Fock orbitals with a frozen core, in def2-TZVPP, plus MP2's change on going to def2-QZVPP. It isn't extrapolated to a complete basis. Transition metals' outer s and p shells, and the d shells of Ga to Br and In to I, are correlated in these valence bases with no counterpoise correction, which overbinds their saddles and complexes (by up to 26 kJ/mol, or 39%, in a few tests in MP2).", "thermal_terms": "Ideal gases at 1 bar, of rigid rotors with unscaled harmonic vibrations, each in one conformer. The entropy of modes under about 100 cm⁻¹ is damped by Grimme's formula. All the methods share these terms.", "rates": "Transition-state theory from the free reactants over each saddle, with Eckart's tunnelling. That is in series with their meeting, as hard spheres 5 Å across, and with the products' parting, by detailed balance with such a meeting (or for a single product, with its falling apart at kT/h). They're forward rates, in the limit of high pressure, with any complex in a steady state. An error of 10 kJ/mol changes one eightfold at 300 °C. The shared entropies' error can be tenfold too, and isn't in the spread."}, "known_errors": ["Against measurements on small molecules, ωB97M-V missed three of our five marks. Its reaction enthalpies are off by 7 kJ/mol on average (8%) in 27 cases with no transition metal, which passed, and by 20 (24%) in 14 with one, which missed. Its 16 rates of abstraction are off threefold on average, which passed. Its 12 other rates are off twentyfold, and their changes between like cases by 106%, which missed. The worst are its only two of transition metals: Ti(NMe2)4 with NH3 is ten million times too slow, for no known reason, and Fe(CO)4 with H2, which changes spin, 20,000 times too fast. Its 20 activation energies are off by 7 kJ/mol (42%), which missed. In that order CCSD(T), which lacks that Ti case, is off by 6%, 16%, elevenfold, eightfold and 21%. Four more cases have no calculated rate. Nearly all the rates are of silanes and germanes, and none is of Mo, W, Ru, Rh or Ir, nor of an exchange between centres, a silylation, an addition to an oxo or a transfer of O.", "In 47 random cases with a rate, most of them small, a separate search from other random starts gave one over ten times higher in 1 (2%), by 300,000 times, and over ten times lower in 2.", "DFT refines only the potential's lowest saddle for a stage, unless that fails. "], "molecules": {"NiCl2": {"spin": "triplet", "reacting_bonds": ["Ni–Cl 2.07 Å, order 1.15"], "charges_e": ["Ni +0.41"], "dipole_D": 0.01, "symmetry_number": 2}, "H2O2": {"spin": "singlet", "reacting_bonds": ["H–O 0.97 Å, order 0.98"], "dipole_D": 1.85, "symmetry_number": 2}, "Ni(OOH)Cl": {"spin": "triplet", "reacting_bonds": ["Ni–O 1.79 Å, order 0.86; summed over that group's 2 donor atoms, 1.18"], "charges_e": ["Ni +0.40"], "dipole_D": 2.64, "symmetry_number": 1}, "HCl": {"spin": "singlet", "reacting_bonds": ["H–Cl 1.28 Å, order 0.99"], "dipole_D": 1.26, "symmetry_number": 1}}, "reaction_enthalpy_at_298_K_kJ_mol": {"ωB97M-V": 40.6, "PW6B95-D3(BJ)": 40.5, "PBE0-D3(BJ)": 43.7, "r²SCAN-D4": 28.1, "CCSD(T)": 36.4, "range": "15.6 kJ/mol, 41% of their mean size", "signs": "agree"}, "of_which_zero_point_kJ_mol": -10.6, "reaction_entropy_at_298_K_J_mol_K": 3.8, "ωB97M-V_reaction_free_energy_at_1_bar_kJ_mol": {"100 °C": 39.0, "200 °C": 38.3, "300 °C": 37.5, "400 °C": 36.5}, "paths": [{"whole_spin": "triplet", "tries": 72, "path": "The lowest found. A lower one may exist.", "stages": [{"no_barrier": "On the potential the free products can fall together into the reactants' complex with no barrier. ωB97X-D3(BJ) single points at 21 places on that approach, from +1 to -140 kJ/mol over those molecules in their lowest spins, show none over 4 kJ/mol, though one between two of them wouldn't show, and that functional and basis tend to bind more than ωB97M-V does."}], "lowest_complexes_found": [{"what": "the reactants' complex", "enthalpy_over_the_free_reactants_at_298_K_kJ_mol": {"ωB97M-V": -79.9, "PW6B95-D3(BJ)": -73.5, "PBE0-D3(BJ)": -77.7, "r²SCAN-D4": -80.0, "range": "6.5 kJ/mol, 8% of their mean size", "signs": "agree"}, "entropy_at_298_K_J_mol_K": -130.7, "parting": ["Ni–Cl 2.14 Å, order 0.93", "H–O 0.98 Å, order 0.93"], "forming": ["Ni–O 2.05 Å, order 0.37", "H–Cl 2.25 Å, order 0.10"], "charge_on_the_first_reactants_atoms_e": -0.15, "spin_on_them": 1.94}]}], "rates": {"no_saddle": "The methods enter only by the reaction's free energy, so their agreement says nothing of the rate's error.", "°C": [100, 200, 300, 400], "log10_rate_constant_cm3_per_molecule_and_s": {"ωB97M-V": [-14.8, -13.6, -12.7, -12.1], "PW6B95-D3(BJ)": [-14.8, -13.6, -12.7, -12.1], "PBE0-D3(BJ)": [-15.3, -13.9, -13.0, -12.3], "r²SCAN-D4": [-13.1, -12.2, -11.6, -11.1], "CCSD(T)": [-14.3, -13.1, -12.3, -11.8], "range": [2.2, 1.7, 1.4, 1.2]}, "ωB97M-V_log10_chance_per_collision": [-5.5, -4.2, -3.4, -2.8], "ωB97M-V_limited_at_300_°C_by": "the products' parting, so this is only a ceiling, and the need to line up can make the real rate far lower"}, "doubts": ["Some of these results are doubtful; see the notes after them."], "notes_on_the_results": {"doubts": ["CCSD(T) is unsure for Ni(OOH)Cl, whose T1 diagnostic is 0.054."]}, "run_times": ["search over shapes, conformers and spins, with the learned potential OrbMol-v2, 4 runs (2 to 5 atoms): 10 to 52 s each on 4 vCPUs (AMD EPYC, Intel Xeon).", "ωB97X-D3(BJ) relaxations and vibrations, and single points in four functionals, in PySCF, 2 runs (3 to 5 atoms): 596 to 900 s each on 16 vCPUs (AMD EPYC).", "ωB97X-D3(BJ) relaxations and vibrations, and single points in four functionals, in PySCF, 2 runs (2 to 4 atoms): 8 to 23 s each on 4 vCPUs (AMD EPYC).", "search for a reaction's path, with the learned potential OrbMol-v2 (7 atoms): 171 s on 16 vCPUs (AMD EPYC).", "ωB97X-D3(BJ) single points along a path, in PySCF (7 atoms): 1,600 s on 8 vCPUs (Intel Xeon).", "ωB97X-D3(BJ) relaxation of a complex, its vibrations, and single points in four functionals, in PySCF (7 atoms): 947 s on 8 vCPUs (Intel Xeon).", "CCSD(T) in a triple-zeta basis, and MP2 in that and a quadruple-zeta one, in PySCF, 2 runs (3 to 5 atoms): 410 to 2,894 s each on 8 vCPUs (AMD EPYC, Intel Xeon).", "CCSD(T) in a triple-zeta basis, and MP2 in that and a quadruple-zeta one, in PySCF, 2 runs (2 to 4 atoms): 4 to 10 s each on 4 vCPUs (AMD EPYC)."]}